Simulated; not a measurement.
{"formula": "(S8)3(AsBr3)", "space_group": "R3m", "property": "orbital make-up of the electronic states", "method": {"name": "r²SCAN+rVV10, with Löwdin's projections of the states", "program": "our DFT code", "known_error": "In our tests on 61 crystals, our DFT code and VASP agreed within 0.05 eV on a centre and 1 point on a share nine times in ten, but another choice of orbitals often changes a share by 10 to 60% of itself, and typically moves a centre by 0.1 eV, or by 0.3 for an early metal's d and 0.7 for a metal's p."}, "notes": ["Our DFT code projects the states on free atoms' orbitals, made orthogonal by Löwdin's method, and our own script averages over energy, so counts and shares are approximate.", "A shell's centre is the mean energy of the middle 80% of its filled states, over all its element's atoms, and its marks are the means around their 10% and 90% points. Its count includes its share of the bonds, so a formally empty shell has one too.", "Energies are from the valence-band top, and states are counted down to −17 eV. A shell may have gaps between its marks, so its centre is a mean and needn't be a level. Weight in a distant band can pull a mark far out, and the centre too.", "The shares of the highest filled and the lowest empty state are means over any states that are degenerate with them. Those within 0.3 eV can differ, since a flatter band nearby can outweigh that state.", "The rest of the states lies in shells that aren't named, such as most elements' outer s, or in no orbital, as between the atoms.", "These states are calculated without spin–orbit coupling, which would split Br 4p.", "The remaining notes are on the crystal's structure and ground state.", "In a crystal of molecules, the gap in r²SCAN+rVV10 was typically 35 to 45% narrower than by G₀W₀ in our tests."], "values": {"filled_shells": {"As 4s": {"electrons_per_atom": 1.9, "centre_eV": -10.51, "lower_mark_eV": -16.1, "upper_mark_eV": -2.5}, "As 4p": {"electrons_per_atom": 2.5, "centre_eV": null, "lower_mark_eV": null, "upper_mark_eV": -2.0}, "S 3p": {"electrons_per_atom": 4.1, "centre_eV": null, "lower_mark_eV": null, "upper_mark_eV": -0.7}, "Br 4p": {"electrons_per_atom": 5.2, "centre_eV": -2.54, "lower_mark_eV": -5.0, "upper_mark_eV": -1.4}}, "shares_within_0.3_eV_of_the_valence_band_top_percent": {"S 3p": 90, "the rest": 10}, "shares_within_0.3_eV_of_the_conduction_band_bottom_percent": {"S 3p": 58, "As 4p": 12, "Br 4p": 8, "As 4s": 1, "the rest": 21}, "shares_of_the_highest_filled_state_percent": {"S 3p": 90, "the rest": 10}, "shares_of_the_lowest_empty_state_percent": {"S 3p": 69, "As 4p": 5, "Br 4p": 2, "the rest": 25}}, "structure": {"cell": {"a": 24.404, "c": 4.297}, "sites": [["As", "3a", 0, 0, 0.0378], ["S", "9b", 0.0906, 0.9094, 0.1595], ["S", "9b", 0.2026, 0.7974, 0.235], ["S", "18c", 0.0367, 0.2105, 0.3982], ["S", "18c", 0.0399, 0.4235, 0.868], ["S", "18c", 0.1168, 0.3684, 0.4568], ["Br", "9b", 0.284, 0.716, 0.4447]], "relaxed_in": "r²SCAN+rVV10", "starting_structure": "a guess, made by putting other elements into another crystal's structure, and relaxing or resizing it with learned potentials"}, "ground_state": {"method": "r²SCAN+rVV10", "program": "our DFT code", "energy_above_hull_meV_per_atom": 1, "magnetic_order": "none"}, "notes_on_the_results": {"notes": ["Part of As 4p lies far down, among the s bands, which pull its lower mark down to −12.8 eV, and can pull its centre too, which comes out at −4.81 eV, so neither is given as a value.", "Part of S 3p lies far down, among the s bands, which pull its lower mark down to −9.2 eV, and can pull its centre too, which comes out at −3.33 eV, so neither is given as a value."]}, "run_times": {"this_property": ["Our DFT code, r²SCAN+rVV10 single point with density of states (28 atoms, 6×6×6 k-mesh, 13×13×13 k-mesh for the density of states): 3.4 min on 16 vCPUs (AMD EPYC)."]}}